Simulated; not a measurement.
{"material": "P4₂/nmc Nb₄O₅(101) on Fm-3m ThO₂(111)", "family": "metals on semiconductors and insulators", "design": {"substrate": "ThO2", "film": "Nb4O5", "fit": 1}, "method": "One abrupt interface between two stoichiometric slabs in vacuum, at 0 K, with the film strained to the substrate. Indices are on the axes of each space group's standard setting. Each crystal was relaxed beforehand in r²SCAN+rVV10 in VASP. The learned potential PET-MAD ranked its faces and endings, and with D3 chose the arrangement, and but for magnetic metals and some other magnets set the film's thinning and inner displacements and each slab's far face, which DFT holds as they are. r²SCAN+rVV10 in our DFT code (PAW, 480 eV, dipole correction) relaxed up to 6 Å on each side of the interface, and the same atoms of each slab alone, for up to three pairs of endings. The values are those of the pair with the highest work of separation less the cost of its two cuts, which is the potential's less what the bare slabs gain in DFT. Band edges are those of the unstrained bulk crystals in HSE06, plus any spin–orbit shift from r²SCAN in VASP, lined up by the atoms' potentials in each slab's middle, and followed to the interface along any field there.", "check_against_measurements": {"summary": "The barriers were compared with published measurements on 249 pairs, whatever face was measured and with a pair's two barriers related by its measured gap, and were 0.45 eV off for electrons and 0.53 for holes (root mean square), with the largest misses on wide gaps. Their differences between two substrates under one metal beat predicting none, though for electrons only narrowly without the gaps of over 5 eV, but those between two metals on one substrate didn't: they were 0.44 eV off against 0.38, though 70% of those measured at 0.2 eV or more had the right sign. The works were compared with those of 62 pairs, mostly from liquid drops on ceramics or glass and then raised by 28% (the median by which the solid metals' calculated surface energies exceed their liquids' measured surface tensions), and were 0.76 J/m² too high on average, most of all on nitrides, SiC and diamond, and their differences were worse than predicting none (1.04 against 0.54 J/m²). The dipole is unchecked. Where two metals' barriers were calculated to differ by 0.65 eV or more, the measured difference was typically a third of that, so a ranking of metals is the calculation's, and may not hold in real contacts. The 25 electron barriers that were calculated at 0.6 eV or less, with 1.5 eV or more for holes, were 0.5 eV too low on average. About a fifth of the library was added after this comparison: most of its magnets, ordered alloys and semimetals, every crystal of over 24 atoms, and those with Pr, Nd or a noble gas. Eleven electron barriers with those metals, seven of them Cr's, were then 0.77 eV off, or 0.43 without Cr on BN, which was 2.2 eV too low. Three more were stopped unfinished.", "properties": {"electron barrier": {"bar": "missed, with an error in a change of substrate of 0.63 eV, against a bar of 0.40 and 1.31 for predicting no change", "least_change_taken_as_resolved": "0.65 eV"}, "hole barrier": {"bar": "missed, with an error in a change of substrate of 0.80 eV, against a bar of 0.40 and 1.71 for predicting no change", "least_change_taken_as_resolved": "0.8 eV"}}, "failed": {"a barrier's change between two metals on one substrate": "an error of 0.44 eV, against a bar of 0.40 and 0.38 for predicting no change", "work of separation": "an error in a change of 1.04 J/m², against a bar of 0.45 and 0.54 for predicting no change"}}, "known_limit": "Against measurements of liquid metals on crystals with a gap, this method's works of separation did worse than predicting no change. They are those of ideal, clean faces, and can be many times the measured ones, above all on diamond, SiC and nitrides. Our DFT code often warns that a k-mesh, which is shifted off Γ, lacks the crystal's symmetry. For 107 bulk crystals with that warning, the HSE06 gaps were within 0.1 eV of VASP's. Its effect on the slabs is untested.", "warnings": ["Nothing tests how far the two crystals would react in time, or whether this interface could be grown. Other faces, endings or oxygen contents can give very different values."], "substrate": {"formula": "ThO2", "space_group": "Fm-3m", "lattice_lengths_A": [5.59, 5.59, 5.59], "face": "(111)", "cells_in_the_ending": 1, "outer_planes_before_relaxing": "O, Th at 0.8 Å, O at 1.6 Å", "on_the_relaxed_bare_face": "each element's outermost atom lies at a depth of 0.0 Å for O and 0.8 Å for Th", "hse06_gap_eV": 6.03, "r2scan_rvv10_gap_without_spin_orbit_coupling_eV": 4.88, "spin_orbit_coupling_included": true, "bare_ionisation_energy_eV": 6.94, "bare_electron_affinity_eV": 0.91}, "film": {"formula": "Nb4O5", "space_group": "P4_2/nmc", "lattice_lengths_A": [6.645, 6.645, 4.8], "face": "(101)", "cells_in_the_ending": 1, "outer_planes_before_relaxing": "O, Nb at 0.4 Å, Nb₂ at 0.8 Å, O₄ at 1.1 Å (the cut goes through a plane of O₂, and leaves it partly filled, with O)", "on_the_relaxed_bare_face": "each element's outermost atom lies at a depth of 0.0 Å for O and 0.6 Å for Nb", "note": "The lattice lengths are the unstrained crystal's, and the bare levels the strained film's.", "bare_work_function_eV": 3.46}, "fit": "1 cell of Nb₄O₅(101) on 4 of ThO₂(111), with [010] along [1-21], in 54.1 Å² and 126 atoms; the film is strained by +3.0% and −3.6% in the plane and +0.3% along its normal", "values": {"electron_barrier_eV": 1.94, "hole_barrier_eV": 4.09, "work_of_separation_J_per_m2": 1.53, "shortest_distance_across_A": 2.07, "interface_dipole_eV": 0.62}, "standard_errors": {"work_of_separation_J_per_m2": 0.02, "electron_barrier_eV": 0.1, "hole_barrier_eV": 0.1, "interface_dipole_eV": 0.05, "shortest_distance_across_A": 0.02}, "definitions": {"electron_barrier_eV": "The substrate's conduction edge less the Fermi level.", "hole_barrier_eV": "The Fermi level less the substrate's valence edge.", "work_of_separation_J_per_m2": "The energy to part the interface into two relaxed slabs, with the film still strained.", "shortest_distance_across_A": "The shortest distance between an atom of the substrate and one of the film.", "interface_dipole_eV": "How far joining raises the film's levels against the substrate's, from where a common vacuum level puts them.", "standard_errors": "Rough allowances for tied endings, a field in a slab, charge in r²SCAN's bands or a semimetal's gap on the k-mesh. They aren't statistical, and leave out the method's own error."}, "search": ["the learned potential PET-MAD, with D3's dispersion, relaxed 32 placings of 2 pairs of endings, and has a work of separation of 1.65 J/m² for this one", "ThO₂ ends, before relaxing and in one cell of its face, in O, Th at 0.8 Å, O at 1.6 Å", "Nb₄O₅ ends, before relaxing and in one cell of its face, in O, Nb at 0.4 Å, Nb₂ at 0.8 Å, O₄ at 1.1 Å (the cut goes through a plane of O₂, and leaves it partly filled, with O)"], "other_endings": ["in the same DFT with Nb₄O₅ ending in Nb, O₄ at 0.8 Å, Nb₂ at 1.1 Å, Nb at 1.6 Å (the cut goes through a plane of Nb₂, and leaves it partly filled, with Nb), which ranks 0.08 J/m² behind: electron barrier 1.74 eV, hole barrier 4.29 eV, dipole +0.53 eV and work of separation 1.49 J/m², with a bare work function of 3.17 eV for Nb₄O₅ and Nb–O nearest across (its joined cell's furthest atom, of Nb, moved 0.69 Å)", "another pair of endings ties with the first, in this ranking or in the potential's alone, so its values could have come first"], "bonding": "shortest distance across 2.07 Å (Nb–O, the film's atom first); contacts within 1.17 times their covalent radii and 0.7 Å of both atoms' shortest: Nb–O 5.5 per nm² at 2.07–2.32 Å, O–Th 5.5 per nm² at 2.26–3.11 Å, Nb–Th 1.8 per nm² at 4.13 Å", "structure": {"cell_A": [[0.0, 6.846, 0.0], [-7.905, 0.0, 0.0], [0.0, 0.0, 44.8]], "symbols": "O Th O O Th O O Th O O Th O O Th O O Th O O Th O O Th O O Th O O Th O O Th O O Th O O Th O O Th O O Th O O Th O O Th O O Th O O Th O O Th O O Th O O Th O O Th O O Th O O Nb Nb Nb O O O O Nb Nb O O O O Nb Nb Nb O O Nb Nb Nb O O O O Nb Nb O O O O Nb Nb Nb O O Nb Nb Nb O O O O Nb Nb O O O O Nb Nb Nb O", "substrate_atoms": 72, "positions_from_the_learned_potential_A": [[-3.96, 0.0, 7.22], [-1.98, 1.14, 7.95], [-3.95, 2.28, 8.79], [-1.98, 1.14, 10.3], [-3.95, 2.28, 11.12], [-3.95, 6.85, 11.94], [-3.95, 2.28, 13.55], [-3.95, 6.85, 14.36], [-1.98, 1.14, 15.17], [-3.95, 6.85, 16.78], [-1.98, 1.14, 17.59], [-3.95, 2.28, 18.39], [-1.95, 1.11, 20.01], [-3.96, 2.31, 20.8], [-3.96, 0.07, 21.59], [-4.01, 2.4, 23.24], [-3.94, 0.16, 23.92], [-1.92, 1.11, 24.25], [-5.93, 3.42, 7.22], [-3.96, 4.56, 7.95], [-5.93, 5.71, 8.79], [-3.95, 4.56, 10.3], [-5.93, 5.7, 11.12], [-5.93, 3.42, 11.94], [-5.93, 5.7, 13.55], [-5.93, 3.42, 14.36], [-3.95, 4.56, 15.17], [-5.93, 3.42, 16.78], [-3.95, 4.56, 17.59], [-5.93, 5.7, 18.39], [-3.95, 4.59, 20.02], [-5.93, 5.68, 20.83], [-5.92, 3.45, 21.61], [-5.81, 5.61, 23.28], [-5.98, 3.46, 24.11], [-3.81, 4.33, 25.41], [-0.0, 0.0, 7.22], [-5.93, 1.14, 7.95], [-0.0, 2.28, 8.79], [-5.93, 1.14, 10.3], [-0.0, 2.28, 11.12], [-7.9, 6.85, 11.94], [-7.9, 2.28, 13.55], [-7.9, 6.85, 14.36], [-5.93, 1.14, 15.17], [-7.9, 6.85, 16.78], [-5.93, 1.14, 17.59], [-7.9, 2.28, 18.39], [-5.95, 1.13, 20.02], [-7.88, 2.28, 20.81], [-0.01, 6.78, 21.72], [-7.82, 2.39, 23.14], [-0.1, 6.73, 24.05], [-6.07, 1.12, 24.6], [-1.98, 3.42, 7.22], [-0.0, 4.56, 7.95], [-1.98, 5.71, 8.79], [-7.9, 4.56, 10.3], [-1.98, 5.7, 11.12], [-1.98, 3.42, 11.94], [-1.98, 5.7, 13.55], [-1.98, 3.42, 14.36], [-7.9, 4.56, 15.17], [-1.98, 3.42, 16.78], [-7.9, 4.56, 17.59], [-1.98, 5.7, 18.39], [-7.9, 4.57, 20.01], [-1.97, 5.7, 20.8], [-1.97, 3.38, 21.59], [-2.13, 5.55, 23.21], [-1.84, 3.36, 23.97], [-7.9, 4.53, 24.81], [-0.09, 4.31, 37.58], [-6.0, 4.3, 37.07], [-0.54, 6.28, 36.76], [-0.55, 2.31, 36.76], [-2.45, 2.81, 36.72], [-6.35, 2.41, 36.7], [-6.34, 6.19, 36.7], [-2.44, 5.79, 36.71], [-3.48, 4.3, 35.68], [-2.85, 0.88, 35.79], [-4.08, 2.33, 34.92], [-0.23, 2.81, 34.88], [-0.23, 5.79, 34.88], [-4.08, 6.27, 34.92], [-6.03, 5.71, 34.63], [-6.03, 2.89, 34.63], [-0.82, 0.88, 34.11], [-2.79, 4.3, 33.76], [-6.55, 0.87, 33.9], [-0.59, 4.3, 33.39], [-3.26, 6.36, 32.96], [-3.25, 2.23, 32.96], [-5.19, 2.83, 32.68], [-1.18, 2.36, 32.67], [-1.17, 6.24, 32.66], [-5.19, 5.76, 32.68], [-6.37, 4.3, 31.82], [-5.72, 0.87, 31.85], [-6.89, 2.34, 30.96], [-3.0, 2.83, 30.99], [-3.0, 5.75, 31.0], [-6.9, 6.25, 30.99], [-0.93, 5.69, 30.67], [-0.93, 2.89, 30.66], [-3.55, 0.87, 30.29], [-5.49, 4.29, 29.78], [-1.44, 0.87, 29.96], [-3.35, 4.29, 29.52], [-6.01, 6.32, 29.07], [-6.03, 2.27, 29.0], [-0.11, 2.76, 28.7], [-3.92, 2.33, 28.8], [-3.91, 6.28, 28.84], [-0.09, 5.82, 28.73], [-1.17, 4.31, 27.83], [-0.51, 0.86, 27.76], [-1.59, 2.57, 26.64], [-5.65, 2.81, 26.91], [-5.64, 5.81, 27.05], [-1.59, 6.11, 26.72], [-3.49, 5.66, 26.99], [-3.52, 2.91, 26.95], [-6.1, 0.84, 26.63], [-3.9, 0.83, 26.2]], "relaxed_positions_A": [[-3.96, 0.0, 7.22], [-1.98, 1.14, 7.95], [-3.95, 2.28, 8.79], [-1.98, 1.14, 10.3], [-3.95, 2.28, 11.12], [-3.95, 6.85, 11.94], [-3.95, 2.28, 13.55], [-3.95, 6.85, 14.36], [-1.98, 1.14, 15.17], [-3.95, 6.85, 16.78], [-1.98, 1.14, 17.59], [-3.95, 2.28, 18.39], [-1.96, 1.13, 20.0], [-3.96, 2.3, 20.81], [-3.95, 0.04, 21.59], [-4.02, 2.36, 23.24], [-3.92, 0.09, 23.98], [-1.91, 1.14, 24.4], [-5.93, 3.42, 7.22], [-3.96, 4.56, 7.95], [-5.93, 5.71, 8.79], [-3.95, 4.56, 10.3], [-5.93, 5.7, 11.12], [-5.93, 3.42, 11.94], [-5.93, 5.7, 13.55], [-5.93, 3.42, 14.36], [-3.95, 4.56, 15.17], [-5.93, 3.42, 16.78], [-3.95, 4.56, 17.59], [-5.93, 5.7, 18.39], [-3.95, 4.57, 20.0], [-5.92, 5.7, 20.82], [-5.92, 3.45, 21.62], [-5.84, 5.65, 23.27], [-5.97, 3.45, 24.09], [-3.81, 4.43, 25.28], [-0.0, 0.0, 7.22], [-5.93, 1.14, 7.95], [-0.0, 2.28, 8.79], [-5.93, 1.14, 10.3], [-0.0, 2.28, 11.12], [-7.9, 6.85, 11.94], [-7.9, 2.28, 13.55], [-7.9, 6.85, 14.36], [-5.93, 1.14, 15.17], [-7.9, 6.85, 16.78], [-5.93, 1.14, 17.59], [-7.9, 2.28, 18.39], [-5.94, 1.14, 20.01], [-7.89, 2.28, 20.81], [-0.0, 6.81, 21.67], [-7.83, 2.35, 23.16], [-0.08, 6.78, 24.02], [-6.09, 1.15, 24.72], [-1.98, 3.42, 7.22], [-0.0, 4.56, 7.95], [-1.98, 5.71, 8.79], [-7.9, 4.56, 10.3], [-1.98, 5.7, 11.12], [-1.98, 3.42, 11.94], [-1.98, 5.7, 13.55], [-1.98, 3.42, 14.36], [-7.9, 4.56, 15.17], [-1.98, 3.42, 16.78], [-7.9, 4.56, 17.59], [-1.98, 5.7, 18.39], [-7.91, 4.57, 20.01], [-1.98, 5.7, 20.8], [-1.98, 3.39, 21.62], [-2.07, 5.6, 23.2], [-1.89, 3.37, 24.0], [-7.91, 4.54, 24.76], [0.02, 4.26, 37.75], [-5.89, 4.25, 37.25], [-0.43, 6.24, 36.94], [-0.43, 2.27, 36.93], [-2.34, 2.76, 36.89], [-6.24, 2.36, 36.87], [-6.23, 6.14, 36.87], [-2.33, 5.74, 36.89], [-3.37, 4.25, 35.85], [-2.74, 0.83, 35.96], [-3.97, 2.28, 35.09], [-0.12, 2.76, 35.05], [-0.12, 5.74, 35.05], [-3.97, 6.22, 35.09], [-5.92, 5.66, 34.8], [-5.92, 2.84, 34.8], [-0.71, 0.83, 34.29], [-2.68, 4.25, 33.93], [-6.44, 0.83, 34.07], [-0.48, 4.25, 33.56], [-3.14, 6.31, 33.13], [-3.14, 2.19, 33.13], [-5.08, 2.78, 32.85], [-1.07, 2.31, 32.84], [-1.06, 6.19, 32.84], [-5.08, 5.71, 32.85], [-6.26, 4.25, 31.99], [-5.61, 0.83, 32.02], [-6.79, 2.3, 31.12], [-2.9, 2.76, 31.16], [-2.89, 5.72, 31.16], [-6.82, 6.21, 31.19], [-0.84, 5.63, 30.83], [-0.82, 2.88, 30.84], [-3.49, 0.82, 30.44], [-5.41, 4.25, 29.93], [-1.27, 0.84, 30.0], [-3.23, 4.23, 29.72], [-5.9, 6.23, 29.33], [-5.95, 2.2, 29.13], [0.01, 2.8, 28.9], [-3.83, 2.25, 28.93], [-3.84, 6.2, 29.0], [0.04, 5.78, 28.91], [-1.11, 4.3, 28.07], [-0.64, 0.91, 28.0], [-1.57, 2.48, 26.96], [-5.57, 2.77, 26.99], [-5.68, 5.84, 27.3], [-1.61, 6.15, 27.08], [-3.51, 5.57, 27.11], [-3.53, 3.01, 27.09], [-6.01, 0.82, 26.76], [-3.95, 0.63, 26.18]], "largest_force_eV_per_A": 0.057}, "run_times": ["structure search with the learned potential PET-MAD and D3 (126 atoms): 292 s on 16 vCPUs (AMD EPYC).", "r²SCAN+rVV10 potentials and edges of a bulk crystal in our DFT code (3 atoms): 4 s on 16 vCPUs (AMD EPYC).", "HSE06 band edges of a bulk crystal in our DFT code (3 atoms): 6 s on 16 vCPUs (AMD EPYC).", "r²SCAN+rVV10 relaxation of a slab in our DFT code, 5 runs (54 to 126 atoms): 26 to 1,918 s each on 16 vCPUs (AMD EPYC, Intel Xeon).", "r²SCAN+rVV10 single point of a slab in our DFT code, 5 runs (54 to 126 atoms): 48 to 439 s each on 16 vCPUs (Intel Xeon)."]}